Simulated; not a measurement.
{"formula": "Li5BSe4", "space_group": "Pmmn", "property": "band gap", "method": {"name": "HSE06, without phonons or spin–orbit coupling, but for the values that name the coupling", "program": "dft", "known_error": "In our tests on 150 semiconductors to which it gave 1 to 4 eV, HSE06 missed the measured gap by 0.3 eV on average, and was up to about 1 eV too narrow in ionic ones."}, "notes": ["HSE06's band edges were sought on its k-mesh, at points where the ground state's bands lie at or near their edges, and where its own levels pointed to a narrower gap. So a place that symmetry doesn't fix is usually taken from those bands, and is only rough.", "In our tests on 16 gaps under 4 eV, HSE06 with the coupling was 0.2 eV narrower than measured on average, and it can be 1 eV narrower in an ionic crystal.", "Coordinates of k are in the reciprocal axes of the conventional cell."], "structure": {"origin_choice": 2, "cell": {"a": 7.83, "b": 8.119, "c": 5.981}, "sites": [["Li", "2a", 0.25, 0.25, 0.1718], ["Li", "8g", 0.0124, 0.5439, 0.2565], ["B", "2b", 0.25, 0.75, 0.7702], ["Se", "4e", 0.25, -0.0359, 0.9684], ["Se", "4f", -0.0243, 0.25, 0.4198]], "relaxed_in": "r²SCAN", "starting_structure": "a guess, made by putting other elements into a known structure and scaling its cell"}, "values": {"band_gap_eV": 3.6, "gap_type": "indirect", "valence_top_at": "Γ", "conduction_bottom_at": "near k = (0, 0, 0.18)", "least_direct_gap_eV": 3.65, "least_direct_gap_at": "near k = (0, 0, 0.15)", "band_gap_with_spin_orbit_eV": 3.52}, "ground_state": {"method": "r²SCAN", "program": "dft", "energy_above_hull_meV_per_atom": 58, "band_gap_eV": 3.11, "magnetic_order": "none"}, "notes_on_the_results": {"notes": ["At their nearest, the two edges' k-points lie 0.18 Å⁻¹ apart.", "The gap with spin–orbit coupling is HSE06's, less the 0.08 eV that the coupling takes from the gap in r²SCAN on this structure."]}, "run_times": {"this_property": ["HSE06 single point with band energies (20 atoms, 16 k-points, bands at 2 k-points): 22 s on 16 vCPUs (Intel Xeon).", "r²SCAN+SOC single point with band energies (20 atoms, 24 k-points, with a search for the band edges over many further k-points): 11 s on 16 vCPUs (AMD EPYC).", "Together these used 8.8 vCPU-minutes.", "Of these, the runs added for a study of the band edges with spin–orbit coupling (methods run: r²SCAN+SOC) used 2.9 vCPU-minutes.", "A calculation may also rest on runs that weren't added for it."]}}